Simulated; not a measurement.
{"material": "P6₃/mmc Dy(10-11) on Fm-3m CaTe(100)", "family": "metals on semiconductors and insulators", "design": {"substrate": "CaTe", "film": "Dy", "fit": 1}, "method": "One abrupt interface between two stoichiometric slabs in vacuum, at 0 K, with the film strained to the substrate. Indices are on the axes of each space group's standard setting. Each crystal was relaxed beforehand in r²SCAN+rVV10 in VASP. The learned potential PET-MAD ranked its faces and endings, and with D3 chose the arrangement, and but for magnetic metals and some other magnets set the film's thinning and inner displacements and each slab's far face, which DFT holds as they are. r²SCAN+rVV10 in our DFT code (PAW, 480 eV, dipole correction) relaxed up to 6 Å on each side of the interface, and the same atoms of each slab alone, for up to three pairs of endings. The values are those of the pair with the highest work of separation less the cost of its two cuts, which is the potential's less what the bare slabs gain in DFT. Band edges are those of the unstrained bulk crystals in HSE06, plus any spin–orbit shift from r²SCAN in VASP, lined up by the atoms' potentials in each slab's middle, and followed to the interface along any field there.", "check_against_measurements": {"summary": "The barriers were compared with published measurements on 249 pairs, whatever face was measured and with a pair's two barriers related by its measured gap, and were 0.45 eV off for electrons and 0.53 for holes (root mean square), with the largest misses on wide gaps. Their differences between two substrates under one metal beat predicting none, though for electrons only narrowly without the gaps of over 5 eV, but those between two metals on one substrate didn't: they were 0.44 eV off against 0.38, though 70% of those measured at 0.2 eV or more had the right sign. The works were compared with those of 62 pairs, mostly from liquid drops on ceramics or glass and then raised by 28% (the median by which the solid metals' calculated surface energies exceed their liquids' measured surface tensions), and were 0.76 J/m² too high on average, most of all on nitrides, SiC and diamond, and their differences were worse than predicting none (1.04 against 0.54 J/m²). The dipole is unchecked. Where two metals' barriers were calculated to differ by 0.65 eV or more, the measured difference was typically a third of that, so a ranking of metals is the calculation's, and may not hold in real contacts. The 25 electron barriers that were calculated at 0.6 eV or less, with 1.5 eV or more for holes, were 0.5 eV too low on average. About a fifth of the library was added after this comparison: most of its magnets, ordered alloys and semimetals, every crystal of over 24 atoms, and those with Pr, Nd or a noble gas. Eleven electron barriers with those metals, seven of them Cr's, were then 0.77 eV off, or 0.43 without Cr on BN, which was 2.2 eV too low. Three more were stopped unfinished.", "properties": {"electron barrier": {"bar": "missed, with an error in a change of substrate of 0.63 eV, against a bar of 0.40 and 1.31 for predicting no change", "least_change_taken_as_resolved": "0.65 eV"}, "hole barrier": {"bar": "missed, with an error in a change of substrate of 0.80 eV, against a bar of 0.40 and 1.71 for predicting no change", "least_change_taken_as_resolved": "0.8 eV"}}, "failed": {"a barrier's change between two metals on one substrate": "an error of 0.44 eV, against a bar of 0.40 and 0.38 for predicting no change", "work of separation": "an error in a change of 1.04 J/m², against a bar of 0.45 and 0.54 for predicting no change"}}, "known_limit": "Against measurements of liquid metals on crystals with a gap, this method's works of separation did worse than predicting no change. They are those of ideal, clean faces, and can be many times the measured ones, above all on diamond, SiC and nitrides. Where our DFT code holds a lanthanide's 4f shell in the core, it uses pslibrary's PAW files with an added f projector. That projector was set by agreement with VASP, so a repeat in VASP isn't wholly independent. Our DFT code often warns that a k-mesh, which is shifted off Γ, lacks the crystal's symmetry. For 107 bulk crystals with that warning, the HSE06 gaps were within 0.1 eV of VASP's. Its effect on the slabs is untested.", "warnings": ["The 4f electrons of Dy are held in the core, as for a trivalent atom, by pslibrary's PAW files with an added f projector that was set by agreement with VASP.", "Nothing tests how far the two crystals would react in time, or whether this interface could be grown. Other faces, endings or oxygen contents can give very different values."], "caution": "Some of these results are doubtful; see the notes after them.", "substrate": {"formula": "CaTe", "space_group": "Fm-3m", "lattice_lengths_A": [6.36, 6.36, 6.36], "face": "(100)", "cells_in_the_ending": 1, "outer_planes_before_relaxing": "CaTe, CaTe at 3.2 Å", "on_the_relaxed_bare_face": "each element's outermost atom lies at a depth of 0.0 Å for Te and 0.2 Å for Ca", "hse06_gap_eV": 2.02, "r2scan_rvv10_gap_without_spin_orbit_coupling_eV": 1.9, "spin_orbit_coupling_included": true, "bare_ionisation_energy_eV": 4.66, "bare_electron_affinity_eV": 2.64}, "film": {"formula": "Dy", "space_group": "P6_3/mmc", "lattice_lengths_A": [3.62, 3.62, 5.563], "face": "(10-11)", "cells_in_the_ending": 1, "outer_planes_before_relaxing": "Dy, Dy at 0.5 Å, Dy at 2.7 Å", "note": "The lattice lengths are the unstrained crystal's, and the bare levels the strained film's.", "bare_work_function_eV": 3.27}, "fit": "7 cells of Dy(10-11) on 8 of CaTe(100), with [10-1-2] along [010], in 161.8 Å² and 166 atoms; the film is strained by +0.4% and −0.4% in the plane and +0.0% along its normal", "values": {"electron_barrier_eV": 0.12, "hole_barrier_eV": 1.91, "work_of_separation_J_per_m2": 1.11, "shortest_distance_across_A": 3.14, "interface_dipole_eV": 0.52}, "standard_errors": {"electron_barrier_eV": 0.2, "hole_barrier_eV": 0.2, "interface_dipole_eV": 0.2}, "definitions": {"electron_barrier_eV": "The substrate's conduction edge less the Fermi level.", "hole_barrier_eV": "The Fermi level less the substrate's valence edge.", "work_of_separation_J_per_m2": "The energy to part the interface into two relaxed slabs, with the film still strained.", "shortest_distance_across_A": "The shortest distance between an atom of the substrate and one of the film.", "interface_dipole_eV": "How far joining raises the film's levels against the substrate's, from where a common vacuum level puts them.", "standard_errors": "Rough allowances for tied endings, a field in a slab, charge in r²SCAN's bands or a semimetal's gap on the k-mesh. They aren't statistical, and leave out the method's own error."}, "search": ["the learned potential PET-MAD, with D3's dispersion, relaxed 32 placings, and has a work of separation of 1.18 J/m² for this one", "CaTe ends, before relaxing and in one cell of its face, in CaTe, CaTe at 3.2 Å", "Dy ends, before relaxing and in one cell of its face, in Dy, Dy at 0.5 Å, Dy at 2.7 Å", "the potential has no spin, and was given Y in place of Dy"], "other_endings": [], "bonding": "shortest distance across 3.14 Å (Dy–Te, the film's atom first); contacts within 1.17 times their covalent radii and 0.7 Å of both atoms' shortest: Dy–Te 13.6 per nm² at 3.14–3.75 Å, Dy–Ca 12.4 per nm² at 3.47–3.97 Å", "structure": {"cell_A": [[-8.994, 8.994, 0.0], [-4.497, -13.491, 0.0], [0.0, 0.0, 43.2]], "symbols": "Ca Te Ca Te Ca Te Ca Te Ca Te Ca Te Ca Te Ca Te Ca Te Ca Te Ca Te Ca Te Ca Te Ca Te Ca Te Ca Te Ca Te Ca Te Ca Te Ca Te Ca Te Ca Te Ca Te Ca Te Ca Te Ca Te Ca Te Ca Te Ca Te Ca Te Ca Te Ca Te Ca Te Ca Te Ca Te Ca Te Ca Te Ca Te Ca Te Ca Te Ca Te Ca Te Ca Te Ca Te Ca Te Ca Te Ca Te Ca Te Dy Dy Dy Dy Dy Dy Dy Dy Dy Dy Dy Dy Dy Dy Dy Dy Dy Dy Dy Dy Dy Dy Dy Dy Dy Dy Dy Dy Dy Dy Dy Dy Dy Dy Dy Dy Dy Dy Dy Dy Dy Dy Dy Dy Dy Dy Dy Dy Dy Dy Dy Dy Dy Dy Dy Dy Dy Dy Dy Dy Dy Dy Dy Dy Dy Dy Dy Dy Dy Dy", "substrate_atoms": 96, "positions_from_the_learned_potential_A": [[-6.74, -2.25, 6.72], [-8.99, -4.5, 6.55], [-8.99, -4.49, 9.76], [-6.74, -2.25, 9.81], [-6.75, -2.25, 12.96], [-8.99, -4.5, 12.96], [-8.99, -4.5, 16.14], [-6.75, -2.25, 16.14], [-6.75, -2.24, 19.29], [-8.99, -4.5, 19.3], [-8.97, -4.54, 22.33], [-6.79, -2.29, 22.6], [-6.74, 2.25, 6.72], [-8.99, -0.0, 6.55], [-8.99, 0.0, 9.76], [-6.74, 2.25, 9.81], [-6.75, 2.25, 12.96], [-8.99, 0.0, 12.96], [-8.99, 0.0, 16.14], [-6.75, 2.25, 16.14], [-6.75, 2.23, 19.29], [-9.01, 0.01, 19.3], [-9.09, 0.03, 22.34], [-6.79, 2.17, 22.64], [-11.24, -6.75, 6.72], [-8.99, 4.5, 6.55], [-8.99, 4.5, 9.76], [-11.24, -6.74, 9.81], [-6.75, 6.75, 12.96], [-8.99, 4.5, 12.96], [-8.99, 4.5, 16.14], [-6.75, 6.75, 16.14], [-6.75, 6.75, 19.29], [-9.0, 4.48, 19.34], [-8.85, 4.59, 22.41], [-11.21, -6.7, 22.58], [-11.24, 2.25, 6.72], [-4.49, -8.99, 6.55], [-4.49, -8.99, 9.76], [-11.24, 2.25, 9.81], [-2.25, -6.75, 12.96], [-4.5, -8.99, 12.96], [-4.5, -8.99, 16.14], [-2.25, -6.75, 16.14], [-2.25, -6.74, 19.29], [-4.51, -8.99, 19.41], [-4.48, -8.99, 22.52], [-11.17, 2.36, 22.95], [-2.24, -2.25, 6.72], [-4.49, -4.5, 6.55], [-4.49, -4.49, 9.76], [-2.25, -2.25, 9.81], [-2.25, -2.25, 12.96], [-4.5, -4.5, 12.96], [-4.5, -4.5, 16.14], [-2.25, -2.25, 16.14], [-2.24, -2.25, 19.29], [-4.49, -4.51, 19.32], [-4.48, -4.44, 22.36], [-2.18, -2.2, 22.64], [-6.74, -11.24, 6.72], [-4.49, -0.0, 6.55], [-4.49, 0.0, 9.76], [-6.74, -11.24, 9.81], [-2.25, 2.25, 12.96], [-4.5, 0.0, 12.96], [-4.5, 0.0, 16.14], [-2.25, 2.25, 16.14], [-2.26, 2.25, 19.29], [-4.49, -0.0, 19.35], [-4.58, -0.13, 22.41], [-2.35, 2.19, 22.95], [-6.74, -6.75, 6.72], [-8.99, -8.99, 6.55], [-8.99, -8.99, 9.76], [-6.74, -6.74, 9.81], [-6.75, -6.75, 12.96], [-4.5, 4.5, 12.96], [-4.5, 4.5, 16.14], [-6.75, -6.75, 16.14], [-6.74, -6.75, 19.3], [-4.49, 4.49, 19.32], [-4.55, 4.48, 22.36], [-6.7, -6.79, 22.78], [-11.24, -2.25, 6.72], [-13.49, -4.5, 6.55], [-13.48, -4.49, 9.76], [-11.24, -2.25, 9.81], [-11.24, -2.25, 12.96], [0.0, 0.0, 12.96], [0.0, 0.0, 16.14], [-11.24, -2.25, 16.14], [-11.25, -2.24, 19.29], [-4.51, -13.48, 19.29], [-4.53, -13.4, 22.33], [-11.3, -2.2, 22.61], [-7.4, 4.24, 36.65], [-0.83, -2.34, 36.19], [-9.73, 3.99, 34.02], [-3.16, -2.58, 33.54], [-9.52, 6.34, 31.2], [-8.74, 2.99, 30.74], [-2.87, -2.83, 28.36], [-8.54, 5.28, 27.92], [-8.48, 2.6, 25.56], [-2.02, -4.07, 25.26], [-9.97, 1.67, 36.65], [-3.4, -4.91, 36.19], [-3.31, -7.57, 34.02], [-5.73, -5.15, 33.54], [-3.09, -5.22, 31.2], [-11.31, 0.42, 30.74], [-5.47, -5.43, 28.41], [-2.11, -6.26, 28.0], [-10.97, 0.13, 25.57], [-4.46, -6.48, 25.29], [-4.19, -1.55, 36.65], [-6.62, 0.87, 36.19], [-6.52, -1.79, 34.02], [-8.94, 0.63, 33.54], [-6.31, 0.56, 31.2], [-5.52, -2.79, 30.74], [-8.68, 0.36, 28.38], [-5.25, -0.41, 27.92], [-5.23, -3.08, 25.66], [-7.49, -0.68, 25.31], [-3.55, -9.9, 36.65], [-5.97, -7.48, 36.19], [-5.88, -10.14, 34.02], [-8.3, -7.72, 33.54], [-5.66, -7.79, 31.2], [-4.88, -11.14, 30.74], [-8.03, -7.99, 28.4], [-4.65, -8.82, 27.9], [-4.59, -11.49, 25.56], [-7.0, -9.0, 25.29], [-6.76, -4.12, 36.65], [-9.18, -1.7, 36.19], [-9.09, -4.36, 34.02], [-11.51, -1.94, 33.54], [-8.88, -2.01, 31.2], [-8.09, -5.36, 30.74], [-11.25, -2.21, 28.37], [-7.84, -2.99, 27.99], [-7.8, -5.65, 25.73], [-10.21, -3.23, 25.37], [-1.62, 1.02, 36.65], [-4.05, 3.44, 36.19], [-3.95, 0.78, 34.02], [-6.37, 3.2, 33.54], [-3.74, 3.13, 31.2], [-2.95, -0.22, 30.74], [-6.12, 2.91, 28.37], [-2.7, 2.14, 28.0], [-2.57, -0.49, 25.55], [-4.9, 2.05, 25.26], [-9.33, -6.68, 36.65], [-11.75, -4.27, 36.19], [-7.16, 6.56, 34.02], [-0.59, -0.01, 33.54], [-11.45, -4.58, 31.2], [-6.17, 5.56, 30.74], [-0.33, -0.28, 28.38], [-10.47, -5.61, 27.99], [-5.88, 5.28, 25.66], [-8.28, 7.52, 25.31]], "relaxed_positions_A": [[-6.74, -2.25, 6.72], [-8.99, -4.5, 6.55], [-8.99, -4.49, 9.76], [-6.74, -2.25, 9.81], [-6.75, -2.25, 12.96], [-8.99, -4.5, 12.96], [-8.99, -4.5, 16.14], [-6.75, -2.25, 16.14], [-6.75, -2.24, 19.33], [-8.99, -4.5, 19.28], [-8.97, -4.53, 22.34], [-6.79, -2.29, 22.57], [-6.74, 2.25, 6.72], [-8.99, -0.0, 6.55], [-8.99, 0.0, 9.76], [-6.74, 2.25, 9.81], [-6.75, 2.25, 12.96], [-8.99, 0.0, 12.96], [-8.99, 0.0, 16.14], [-6.75, 2.25, 16.14], [-6.75, 2.24, 19.34], [-9.01, 0.01, 19.27], [-9.06, 0.01, 22.32], [-6.78, 2.19, 22.65], [-11.24, -6.75, 6.72], [-8.99, 4.5, 6.55], [-8.99, 4.5, 9.76], [-11.24, -6.74, 9.81], [-6.75, 6.75, 12.96], [-8.99, 4.5, 12.96], [-8.99, 4.5, 16.14], [-6.75, 6.75, 16.14], [-6.75, 6.75, 19.32], [-9.0, 4.48, 19.31], [-8.86, 4.59, 22.38], [-11.21, -6.7, 22.56], [-11.24, 2.25, 6.72], [-4.49, -8.99, 6.55], [-4.49, -8.99, 9.76], [-11.24, 2.25, 9.81], [-2.25, -6.75, 12.96], [-4.5, -8.99, 12.96], [-4.5, -8.99, 16.14], [-2.25, -6.75, 16.14], [-2.25, -6.74, 19.35], [-4.5, -8.99, 19.36], [-4.5, -8.98, 22.46], [-11.17, 2.35, 22.92], [-2.24, -2.25, 6.72], [-4.49, -4.5, 6.55], [-4.49, -4.49, 9.76], [-2.25, -2.25, 9.81], [-2.25, -2.25, 12.96], [-4.5, -4.5, 12.96], [-4.5, -4.5, 16.14], [-2.25, -2.25, 16.14], [-2.24, -2.25, 19.34], [-4.49, -4.5, 19.29], [-4.48, -4.47, 22.34], [-2.19, -2.21, 22.64], [-6.74, -11.24, 6.72], [-4.49, -0.0, 6.55], [-4.49, 0.0, 9.76], [-6.74, -11.24, 9.81], [-2.25, 2.25, 12.96], [-4.5, 0.0, 12.96], [-4.5, 0.0, 16.14], [-2.25, 2.25, 16.14], [-2.26, 2.25, 19.35], [-4.49, 0.01, 19.31], [-4.59, -0.13, 22.38], [-2.34, 2.18, 22.93], [-6.74, -6.75, 6.72], [-8.99, -8.99, 6.55], [-8.99, -8.99, 9.76], [-6.74, -6.74, 9.81], [-6.75, -6.75, 12.96], [-4.5, 4.5, 12.96], [-4.5, 4.5, 16.14], [-6.75, -6.75, 16.14], [-6.74, -6.75, 19.35], [-4.49, 4.49, 19.29], [-4.52, 4.48, 22.34], [-6.71, -6.78, 22.75], [-11.24, -2.25, 6.72], [-13.49, -4.5, 6.55], [-13.48, -4.49, 9.76], [-11.24, -2.25, 9.81], [-11.24, -2.25, 12.96], [0.0, 0.0, 12.96], [0.0, 0.0, 16.14], [-11.24, -2.25, 16.14], [-11.25, -2.24, 19.32], [-4.51, -13.47, 19.27], [-4.51, -13.42, 22.31], [-11.3, -2.19, 22.6], [-7.35, 4.18, 36.51], [-0.78, -2.39, 36.05], [-9.68, 3.94, 33.89], [-3.11, -2.63, 33.41], [-9.47, 6.29, 31.06], [-8.69, 2.94, 30.61], [-2.83, -2.86, 28.29], [-8.51, 5.23, 27.83], [-8.51, 2.57, 25.51], [-2.03, -4.08, 25.28], [-9.92, 1.61, 36.51], [-3.35, -4.96, 36.05], [-3.26, -7.63, 33.89], [-5.68, -5.2, 33.41], [-3.04, -5.27, 31.06], [-11.26, 0.37, 30.61], [-5.44, -5.46, 28.35], [-2.07, -6.29, 27.95], [-10.98, 0.12, 25.53], [-4.44, -6.47, 25.31], [-4.14, -1.6, 36.51], [-6.57, 0.82, 36.05], [-6.47, -1.84, 33.89], [-8.89, 0.58, 33.41], [-6.26, 0.51, 31.06], [-5.47, -2.84, 30.61], [-8.65, 0.33, 28.33], [-5.19, -0.45, 27.83], [-5.21, -3.11, 25.63], [-7.52, -0.71, 25.35], [-3.5, -9.95, 36.51], [-5.92, -7.53, 36.05], [-5.83, -10.2, 33.89], [-8.25, -7.77, 33.41], [-5.61, -7.84, 31.06], [-4.83, -11.2, 30.61], [-8.0, -8.01, 28.35], [-4.61, -8.85, 27.82], [-4.59, -11.49, 25.53], [-7.0, -9.02, 25.31], [-6.71, -4.17, 36.51], [-9.13, -1.75, 36.05], [-9.04, -4.41, 33.89], [-11.46, -1.99, 33.41], [-8.83, -2.06, 31.06], [-8.04, -5.41, 30.61], [-11.23, -2.23, 28.31], [-7.82, -3.02, 27.95], [-7.81, -5.65, 25.73], [-10.23, -3.2, 25.37], [-1.57, 0.97, 36.51], [-4.0, 3.39, 36.05], [-3.9, 0.73, 33.89], [-6.32, 3.15, 33.41], [-3.69, 3.08, 31.06], [-2.9, -0.28, 30.61], [-6.11, 2.86, 28.29], [-2.67, 2.11, 27.95], [-2.55, -0.46, 25.51], [-4.89, 2.05, 25.28], [-9.28, -6.74, 36.51], [-11.7, -4.32, 36.05], [-7.11, 6.51, 33.89], [-0.54, -0.06, 33.41], [-11.4, -4.63, 31.06], [-6.12, 5.51, 30.61], [-0.3, -0.31, 28.33], [-10.43, -5.63, 27.94], [-5.85, 5.25, 25.62], [-8.24, 7.56, 25.34]], "largest_force_eV_per_A": 0.02}, "notes_on_the_results": {"warnings": ["The Fermi level has reached r²SCAN's own conduction band, whose carriers hold it back, so the barriers are less sure. The edges are read just behind the relaxed atoms."]}, "run_times": ["structure search with the learned potential PET-MAD and D3 (166 atoms): 107 s on 16 vCPUs (AMD EPYC).", "r²SCAN+rVV10 potentials and edges of a bulk crystal in our DFT code (2 atoms): 4 s on 16 vCPUs (AMD EPYC).", "HSE06 band edges of a bulk crystal in our DFT code (2 atoms): 4 s on 16 vCPUs (AMD EPYC).", "r²SCAN+rVV10 relaxation of a slab in our DFT code, 3 runs (70 to 166 atoms): 107 to 1,813 s each on 16 vCPUs (AMD EPYC).", "r²SCAN+rVV10 single point of a slab in our DFT code (166 atoms): 659 s on 60 vCPUs (AMD EPYC).", "r²SCAN+rVV10 single point of a slab in our DFT code, 2 runs (70 to 96 atoms): 344 to 467 s each on 16 vCPUs (Intel Xeon)."]}